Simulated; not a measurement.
{"formula": "Y3Pd7Ag2", "space_group": "R-3m", "property": "Bader charges", "method": {"name": "r²SCAN, with Bader's analysis of the density", "program": "our DFT code", "known_error": "In our tests on over 100 crystals, our DFT code's and VASP's mean charges of an element differed by 0.01 e in the median, and by about 0.3 e at most, in perchlorates, where our DFT code's match a calculation with all the electrons."}, "notes": ["Sites are numbered by element in the order of the structure's list, and are given only where an element's atoms differ by 0.05 e or more.", "A Bader charge is not an oxidation state: in a salt it's usually smaller, and in an alloy it also counts how the atoms share the space.", "Our own script averages the atoms' charges, and gives any maximum of the density on a bond between two like atoms of a non-metal or metalloid to those atoms.", "Electrons between the atoms, as in an electride, count as an atom's unless the density has a maximum there."], "structure": {"cell": {"a": 5.41, "c": 26.435}, "sites": [["Y", "3a", 0, 0, 0], ["Y", "6c", 0, 0, 0.1382], ["Pd", "3b", 0, 0, 0.5], ["Pd", "18h", 0.1645, 0.8355, 0.2474], ["Ag", "6c", 0, 0, 0.3338]], "relaxed_in": "r²SCAN", "starting_structure": "a guess, made by putting other elements into a known structure and scaling its cell"}, "values": {"mean_charges_e": {"Y": 1.74, "Pd": -0.66, "Ag": -0.29}, "charges_of_unlike_sites_e": {"Y1": 1.78, "Y2": 1.72}, "mean_basin_volumes_Å3": {"Y": 16.1, "Pd": 19.7, "Ag": 18.7}}, "ground_state": {"method": "r²SCAN", "program": "our DFT code", "energy_above_hull_meV_per_atom": 153, "magnetic_order": "none"}, "run_times": {"this_property": ["Our DFT code, r²SCAN single point with Bader charges (12 atoms, 500 k-points): 35 s on 4 vCPUs (AMD EPYC)."]}}